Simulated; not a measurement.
{"capacitor": "A film of polar (Pca2₁) Hf₀.₅Zr₀.₅O₂ (111), 6 cation planes thick, at the polar bulk's lattice, between Pt(111) electrodes, polarised upwards, with one O vacancy just under cation plane 3 (by its place in the cubic fluorite), on a site that is fourfold in the bulk", "model": "It's a periodic stack at 0 K, which starts as one domain with abrupt, coherent interfaces, though the search may move their outermost anions. One slab of the electrode joins the film's top to the next image's bottom, which shorts the capacitor. The cell's area is 45.3 Å², each plane has 4 of the film's cations, and the electrodes are strained onto it. The alloy is one ordered arrangement, with the same composition in every layer, so its gap can differ from a random alloy's. Unless a change is named, the film starts stoichiometric, with each face ending in a whole plane of O, one for each outermost cation. Its polar axis is at about 55° to its normal. Polarisation is counted from the cubic fluorite's, with every O kept between its two planes of cations.", "method": "Plane-wave PAW DFT in VASP 6.6.1 at 520 eV, with 4 irreducible k-points, Gaussian smearing of 0.15 eV and no spin. For each face the learned potential PET-MAD proposed structures, from a basin-hopping search of the registry and the outermost atoms' places, at one orientation of the electrode. Where it found several low ones, they were ranked by three DFT steps each, in a film of 4 cation planes whose middle was held as in the bulk. The whole stack's atoms and its third cell vector were then relaxed in r²SCAN+rVV10, with PET-MAD proposing the steps. Every other method is a single point on that structure. In that relaxed stack PET-MAD tried 2 anions to take. After three DFT steps its best starts had 0.00 eV, 0.97 eV and 1.42 eV (from the unrelaxed site) over the one that was relaxed in r²SCAN+rVV10, as a neutral cell. The defect repeats every 45 Å² (2.2×10¹⁴ cm⁻²), with its nearest image 7.1 Å away. A defect can trade electrons with the electrodes, and a charged one is then a sheet of charge, which can cost more than a dilute one would. The O goes to O₂ at 0 K, with no zero-point energy or correction of the molecule's binding. Where atoms took each other's sites, the defect is given where it ended. The emptied site is carried with the cation planes beside it. The bands' shifts are those of the electrostatic potential at the cations. A barrier is the distance from the Fermi level to the film's band edge, extrapolated to its outermost cations along the straight line of the electrostatic potential at its middle's atoms, whose slope is the field. In a polar (001) fluorite that line is fitted with a tail from each face, which falls to 31% a plane, so its field is the one that the middle would have without the faces' distortions. r²SCAN+rVV10's edges are those of a crystal that repeats the film's middle, on a Γ-centred mesh and without spin–orbit coupling. A layer's offset is null where it lacks a fifth or more of the bulk's anions.", "known_errors": "These energies have no measured values to be checked against. Faces of nearly the same energy can have very different barriers, and the search can miss a lower one. Between HfO₂, Hf₀.₅Zr₀.₅O₂ and ZrO₂ on one electrode, beyond the usual shift between those films, 30% of the barriers differed by over 0.25 eV (14% of their mean), and the worst by 2.5 eV, which can reverse the change on switching. So such a difference may come from the face that was found, and not from the film or electrode.", "numerical_checks": "The relaxation took 11 DFT points, and left a largest force of 0.025 eV/Å. A single point with spin ended with no moment over 0.05 µB.", "doubts": ["Some of these results are doubtful; see the notes after them."], "the_film's_bulk": {"lattice": "stress-free", "atoms_in_its_cell": 12, "that_cell's_r²SCAN+rVV10_edges_A": [5.245, 5.035, 5.057], "angles_deg": [90.0, 90.0, 90.0], "gaps_eV": {"r²SCAN+rVV10": 4.59, "PBEsol": 4.03, "LDA": 3.97, "RPBE": 4.14, "TASK": 5.33, "HSE06": 5.75}, "the_polar_phase's_r²SCAN+rVV10_polarisation_across_the_film_uC_per_cm2": 31.9, "its_PBEsol_optical_permittivity": 5.31}, "the_electrodes": {"crystal": "fcc Pt", "face": "Pt(111)", "r²SCAN+rVV10_bulk_a_b_c_A": [3.935, 3.935, 3.935], "principal_strains_to_fit_the_film_percent": [-0.5, -3.1], "atomic_planes": 5, "atoms_in_its_first_plane": {"Pt": 7}}, "energy_to_make_it_eV": {"r²SCAN+rVV10": 3.97, "PBEsol": 3.62, "LDA": 3.93, "RPBE": 3.39, "the_methods_agree_in_sign": "yes", "PBEsol_on_a_finer_k-mesh": 3.63}, "without_the_defect": {"outcome": "It stays polar, with 100% of the bulk's polarisation across its middle.", "r²SCAN+rVV10_barriers_at_the_bottom_and_top_eV": {"for_electrons": [2.4, 2.41], "for_holes": [2.19, 2.18]}, "r²SCAN+rVV10_upward_field_MV_per_cm": 0.1}, "r²SCAN+rVV10_surroundings": {"the_emptied_site": {"height_above_the_bottom_cation_plane_A": 5.28, "its_nearest_atoms_before_A": "Hf 2.11; Hf 2.15; Zr 2.23; Zr 2.25; O 2.51; O 2.53; O 2.53; O 2.61", "and_after_A": "O 2.05; O 2.08; Hf 2.18; O 2.18; O 2.22; Zr 2.24; O 2.29; O 2.32"}, "electrons_that_the_electrode's_own_atoms_gain_at_the_bottom_and_top_by_Bader": [1.0, -0.06], "cation_planes_from_the_bottom": {"height_A": [0.0, 2.94, 5.9, 8.85, 11.81, 14.75], "cations'_offset_above_their_layer's_anions_A": [-0.25, -0.18, 0.03, 0.12, 0.15, 0.21], "that_offset_in_the_bulk_A": [0.17, 0.17, 0.17, 0.17, 0.17, 0.17], "states_at_the_Fermi_level_per_eV_and_cation": [0.05, 0.0034, 0.00014, 0.00014, 0.0026, 0.043], "cations'_mean_Bader_charge_e": [2.57, 2.67, 2.67, 2.68, 2.67, 2.58], "that_offset_without_the_defect_A": [0.13, 0.17, 0.17, 0.17, 0.17, 0.23], "the_defect's_shift_of_the_bands_against_the_Fermi_level_eV": [-0.37, -0.41, -0.36, -0.3, -0.07, -0.03]}}, "r²SCAN+rVV10_structure": {"formula": "O47Hf12Zr12Pt35", "cell_A": [[-3.486, 6.227, 0.0], [-7.27, 0.0, 0.0], [-3.19, -3.047, 29.947]], "only_these_atoms_are_printed": "those within 4.5 Å of the defect", "the_emptied_site_x_y_z_A": [-6.02, 5.09, 5.28], "atoms_x_y_z_A": "O -5.12 3.13 1.98; O -4.02 6.15 2.03; O -7.75 5.87 2.36; Hf -5.83 4.96 2.72; Hf -4.04 1.69 2.92; Zr -9.70 5.12 2.98; Zr -7.89 1.89 3.12; O -6.01 1.01 3.58; O -2.28 0.60 3.82; O -7.06 3.86 3.96; O -4.29 4.60 4.04; O -4.16 1.87 5.08; O -9.28 5.19 5.14; O -7.66 1.82 5.34; Hf -5.84 0.93 5.79; Zr -3.99 3.95 5.91; Hf -7.75 3.92 5.93; Zr -2.28 0.97 5.97; O -2.28 2.98 6.33; O -4.35 5.83 6.52; O -7.34 5.97 6.58; O -5.81 3.18 6.58; O -7.93 3.89 8.01; O -1.98 1.16 8.10; O -3.77 3.97 8.17; Hf -4.02 6.00 8.75; Zr -7.68 5.95 8.80; Zr -5.82 2.98 8.83; O -5.90 5.01 8.89"}, "notes_on_the_results": {"doubts": ["In the capacitor that it's compared with, the bottom electrode's planes 1 and 2, counted from the film, slid over the next by up to 0.7 Å, out of its crystal's stacking.", "In the capacitor that it's compared with, the top electrode's planes 1 and 2, counted from the film, slid over the next by up to 0.7 Å, out of its crystal's stacking.", "The polar offset reversed at cation planes 1 and 2, so the energy includes that change in the film itself.", "Atoms near the defect ended up to 1.1 Å from their sites, so the energy includes their moving, and it may be spread over several sites.", "Atoms of the film over 6 Å from the defect moved by up to 1.1 Å, so the energy includes a change in the film itself.", "At one face or both, the electrode's atoms moved by a median of up to 0.9 Å against the film, so the energy includes its sliding or rearranging."]}, "run_times": ["r²SCAN+rVV10 relaxation of the film's bulk crystal in VASP (12 atoms): 830 s on 32 vCPUs (AMD EPYC).", "r²SCAN+rVV10, PBEsol, LDA, RPBE, TASK band edges of the film's bulk crystal in VASP (12 atoms): 117 s on 32 vCPUs (AMD EPYC).", "HSE06 band edges of the film's bulk crystal in VASP (12 atoms): 3,415 s on 32 vCPUs (AMD EPYC).", "r²SCAN+rVV10 Berry phases and PBEsol optical permittivity of the film's bulk crystal in VASP (12 atoms): 938 s on 32 vCPUs (AMD EPYC).", "r²SCAN+rVV10 relaxation of an electrode's bulk crystal in VASP (4 atoms): 309 s on 16 vCPUs (AMD EPYC).", "r²SCAN+rVV10 relaxation and single points of a molecule in VASP (2 atoms): 313 s on 16 vCPUs (AMD EPYC).", "search for an interface's structure with the learned potential PET-MAD, 2 runs (71 atoms): 346 to 408 s each on 32 vCPUs (AMD EPYC, Intel Xeon).", "first relaxation of a capacitor with the learned potential PET-MAD, 4 runs (83 to 107 atoms): 16 to 18 s each on 8 vCPUs (AMD EPYC).", "r²SCAN+rVV10 relaxation of a capacitor in VASP, with steps from PET-MAD, 10 runs (83 to 107 atoms): 1,013 to 4,377 s each on 32 vCPUs (AMD EPYC, Intel Xeon).", "search for a defect's site with the learned potential PET-MAD (107 atoms): 126 s on 32 vCPUs (AMD EPYC).", "r²SCAN+rVV10 single point of a capacitor in VASP, with Bader charges by critic2, 2 runs (106 to 107 atoms): 654 to 837 s each on 32 vCPUs (AMD EPYC).", "PBEsol, LDA, RPBE single points of a capacitor in VASP, 2 runs (106 to 107 atoms): 1,325 to 1,374 s each on 32 vCPUs (AMD EPYC).", "PBEsol single point of a capacitor in VASP, 2 runs (106 to 107 atoms): 1,049 to 1,192 s each on 32 vCPUs (AMD EPYC, Intel Xeon).", "r²SCAN+rVV10 single point of a capacitor with spin in VASP, 2 runs (106 to 107 atoms): 2,291 to 2,897 s each on 32 vCPUs (AMD EPYC, Intel Xeon).", "TASK single point of a capacitor in VASP (107 atoms): 1,055 s on 32 vCPUs (AMD EPYC).", "r²SCAN+rVV10 band edges and Berry phase of a crystal that repeats the film's middle in VASP (12 atoms): 81 s on 32 vCPUs (AMD EPYC)."]}